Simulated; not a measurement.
{"material": "P6₂22 NbSi₂(0001) on Fm-3m GeTe(111)", "family": "metals on semiconductors and insulators", "design": {"substrate": "GeTe Fm-3m", "film": "NbSi2", "fit": 1}, "method": "One abrupt interface between two stoichiometric slabs in vacuum, at 0 K, with the film strained to the substrate. Indices are on the axes of each space group's standard setting. Each crystal was relaxed beforehand in r²SCAN+rVV10 in VASP. The learned potential PET-MAD ranked its faces and endings, and with D3 chose the arrangement, and but for magnetic metals and some other magnets set the film's thinning and inner displacements and each slab's far face, which DFT holds as they are. r²SCAN+rVV10 in our DFT code (PAW, 480 eV, dipole correction) relaxed up to 6 Å on each side of the interface, and the same atoms of each slab alone, for up to three pairs of endings. The values are those of the pair with the highest work of separation less the cost of its two cuts, which is the potential's less what the bare slabs gain in DFT. Band edges are those of the unstrained bulk crystals in HSE06, plus any spin–orbit shift from r²SCAN in VASP, lined up by the atoms' potentials in each slab's middle, and followed to the interface along any field there.", "check_against_measurements": {"summary": "The barriers were compared with published measurements on 249 pairs, whatever face was measured and with a pair's two barriers related by its measured gap, and were 0.45 eV off for electrons and 0.53 for holes (root mean square), with the largest misses on wide gaps. Their differences between two substrates under one metal beat predicting none, though for electrons only narrowly without the gaps of over 5 eV, but those between two metals on one substrate didn't: they were 0.44 eV off against 0.38, though 70% of those measured at 0.2 eV or more had the right sign. The works were compared with those of 62 pairs, mostly from liquid drops on ceramics or glass and then raised by 28% (the median by which the solid metals' calculated surface energies exceed their liquids' measured surface tensions), and were 0.76 J/m² too high on average, most of all on nitrides, SiC and diamond, and their differences were worse than predicting none (1.04 against 0.54 J/m²). The dipole is unchecked. Where two metals' barriers were calculated to differ by 0.65 eV or more, the measured difference was typically a third of that, so a ranking of metals is the calculation's, and may not hold in real contacts. The 25 electron barriers that were calculated at 0.6 eV or less, with 1.5 eV or more for holes, were 0.5 eV too low on average. About a fifth of the library was added after this comparison: most of its magnets, ordered alloys and semimetals, every crystal of over 24 atoms, and those with Pr, Nd or a noble gas. Eleven electron barriers with those metals, seven of them Cr's, were then 0.77 eV off, or 0.43 without Cr on BN, which was 2.2 eV too low. Three more were stopped unfinished.", "properties": {"electron barrier": {"bar": "missed, with an error in a change of substrate of 0.63 eV, against a bar of 0.40 and 1.31 for predicting no change", "least_change_taken_as_resolved": "0.65 eV"}, "hole barrier": {"bar": "missed, with an error in a change of substrate of 0.80 eV, against a bar of 0.40 and 1.71 for predicting no change", "least_change_taken_as_resolved": "0.8 eV"}}, "failed": {"a barrier's change between two metals on one substrate": "an error of 0.44 eV, against a bar of 0.40 and 0.38 for predicting no change", "work of separation": "an error in a change of 1.04 J/m², against a bar of 0.45 and 0.54 for predicting no change"}}, "known_limit": "Against measurements of liquid metals on crystals with a gap, this method's works of separation did worse than predicting no change. They are those of ideal, clean faces, and can be many times the measured ones, above all on diamond, SiC and nitrides. Our DFT code often warns that a k-mesh, which is shifted off Γ, lacks the crystal's symmetry. For 107 bulk crystals with that warning, the HSE06 gaps were within 0.1 eV of VASP's. Its effect on the slabs is untested.", "warnings": ["Spin–orbit coupling may close or invert GeTe's gap, which these edges don't allow for, so they may be out by a few tenths of an eV.", "Nothing tests how far the two crystals would react in time, or whether this interface could be grown. Other faces, endings or oxygen contents can give very different values."], "caution": "Some of these results are doubtful; see the notes after them.", "substrate": {"formula": "GeTe", "space_group": "Fm-3m", "lattice_lengths_A": [5.945, 5.945, 5.945], "face": "(111)", "cells_in_the_ending": 2, "outer_planes_before_relaxing": "Ge, Te₂ at 1.7 Å", "on_the_relaxed_bare_face": "each element's outermost atom lies at a depth of 0.0 Å for Ge and 1.3 Å for Te", "hse06_gap_eV": 0.28, "r2scan_rvv10_gap_without_spin_orbit_coupling_eV": 0.12, "spin_orbit_coupling_included": true, "bare_ionisation_energy_eV": 4.43, "bare_electron_affinity_eV": 4.15}, "film": {"formula": "NbSi2", "space_group": "P6_222", "lattice_lengths_A": [4.785, 4.785, 6.576], "face": "(0001)", "cells_in_the_ending": 1, "outer_planes_before_relaxing": "NbSi₂, NbSi₂ at 2.2 Å", "on_the_relaxed_bare_face": "each element's outermost atom lies at a depth of 0.0 Å for Si and 0.1 Å for Nb", "note": "The lattice lengths are the unstrained crystal's, and the bare levels the strained film's.", "bare_work_function_eV": 4.17}, "fit": "3 cells of NbSi₂(0001) on 4 of GeTe(111), with [10-10] along [01-1], in 61.2 Å² and 110 atoms; the film is strained by +1.5% and +1.5% in the plane and −0.4% along its normal", "values": {"electron_barrier_eV": 0.55, "hole_barrier_eV": -0.26, "work_of_separation_J_per_m2": 1.53, "shortest_distance_across_A": 2.35, "interface_dipole_eV": -0.53}, "standard_errors": {"electron_barrier_eV": 0.26, "hole_barrier_eV": 0.26, "interface_dipole_eV": 0.26}, "definitions": {"electron_barrier_eV": "The substrate's conduction edge less the Fermi level.", "hole_barrier_eV": "The Fermi level less the substrate's valence edge.", "work_of_separation_J_per_m2": "The energy to part the interface into two relaxed slabs, with the film still strained.", "shortest_distance_across_A": "The shortest distance between an atom of the substrate and one of the film.", "interface_dipole_eV": "How far joining raises the film's levels against the substrate's, from where a common vacuum level puts them.", "standard_errors": "Rough allowances for tied endings, a field in a slab, charge in r²SCAN's bands or a semimetal's gap on the k-mesh. They aren't statistical, and leave out the method's own error."}, "search": ["the learned potential PET-MAD, with D3's dispersion, relaxed 30 placings, and has a work of separation of 1.66 J/m² for this one", "GeTe(111) is made neutral by a partly filled outer plane, and ends, before relaxing and in 2 cells of its face, in Ge, Te₂ at 1.7 Å", "NbSi₂ ends, before relaxing and in one cell of its face, in NbSi₂, NbSi₂ at 2.2 Å", "NbSi₂ is chiral, and the search may have laid it in either hand"], "other_endings": [], "bonding": "shortest distance across 2.35 Å (Si–Ge, the film's atom first); contacts within 1.17 times their covalent radii and 0.7 Å of both atoms' shortest: Si–Ge 6.5 per nm² at 2.35–2.50 Å, Nb–Ge 6.5 per nm² at 2.76–3.04 Å, Nb–Te 4.9 per nm² at 3.00–3.03 Å", "structure": {"cell_A": [[4.204, 7.281, 0.0], [-8.407, 0.0, 0.0], [0.0, 0.0, 50.4]], "symbols": "Ge Te Te Ge Ge Te Te Ge Ge Te Te Ge Ge Te Te Ge Ge Te Te Ge Ge Te Te Ge Ge Te Te Ge Ge Te Te Ge Ge Te Te Ge Ge Te Te Ge Ge Te Te Ge Ge Te Te Ge Ge Te Te Ge Ge Te Te Ge Nb Si Si Nb Si Si Nb Si Si Nb Si Si Nb Si Si Nb Si Si Nb Si Si Nb Si Si Nb Si Si Nb Si Si Nb Si Si Nb Si Si Nb Si Si Nb Si Si Nb Si Si Nb Si Si Nb Si Si Nb Si Si", "substrate_atoms": 56, "positions_from_the_learned_potential_A": [[-2.09, 6.06, 7.16], [-4.19, 4.82, 8.53], [-2.1, 1.15, 8.55], [0.01, 0.04, 10.08], [-2.1, 3.71, 10.6], [-2.1, 6.01, 12.15], [-4.2, 2.41, 12.06], [-2.1, 1.21, 13.83], [-0.0, 4.85, 13.83], [-4.2, 7.28, 15.55], [-2.1, 3.64, 15.55], [-4.2, 2.43, 17.26], [-2.1, 6.07, 17.26], [-2.1, 1.21, 18.98], [-0.0, 4.85, 18.98], [-2.1, 3.64, 20.69], [4.2, 7.28, 20.69], [-4.2, 2.43, 22.41], [-2.1, 6.07, 22.41], [-4.2, 4.85, 24.13], [-2.1, 1.21, 24.13], [-2.07, 3.7, 25.78], [4.12, 7.27, 25.78], [-1.81, 6.05, 27.65], [-4.39, 2.42, 27.48], [-4.2, 4.92, 28.66], [-1.85, 0.83, 29.63], [-3.23, 3.36, 30.77], [2.12, 6.06, 7.16], [0.01, 4.82, 8.53], [-6.3, 1.15, 8.55], [-4.2, 0.04, 10.08], [2.11, 3.71, 10.6], [2.1, 6.01, 12.15], [0.0, 2.41, 12.06], [-6.31, 1.21, 13.83], [-4.2, 4.85, 13.83], [0.0, 7.28, 15.55], [-6.31, 3.64, 15.55], [0.0, 2.43, 17.26], [2.1, 6.07, 17.26], [-6.31, 1.21, 18.98], [-4.2, 4.85, 18.98], [2.1, 3.64, 20.69], [-0.0, 7.28, 20.69], [0.0, 2.43, 22.41], [2.1, 6.07, 22.41], [0.0, 4.85, 24.13], [-6.31, 1.21, 24.13], [-6.28, 3.57, 25.79], [-0.02, 7.26, 25.7], [2.12, 6.28, 27.45], [0.02, 2.32, 28.16], [-0.24, 4.76, 29.57], [-6.14, 1.29, 29.48], [2.67, 4.69, 30.77], [0.66, 3.41, 43.17], [-0.72, 0.91, 43.24], [-2.15, 3.49, 43.24], [-1.44, 2.19, 41.07], [0.0, 4.68, 41.08], [1.33, 6.99, 41.08], [2.77, 7.05, 38.91], [-0.0, 2.14, 38.91], [-2.87, 2.25, 38.91], [0.67, 3.4, 36.73], [-0.67, 0.98, 36.74], [-2.21, 3.4, 36.77], [-1.44, 2.2, 34.6], [-0.09, 4.69, 34.64], [1.33, 6.96, 34.55], [2.77, 7.04, 32.35], [-0.02, 2.18, 32.39], [-2.98, 1.83, 32.58], [-3.54, 5.84, 43.17], [-4.93, 3.33, 43.24], [2.06, 5.91, 43.24], [-5.64, 4.62, 41.07], [-4.2, 7.1, 41.08], [-7.08, 2.14, 41.08], [-5.64, 2.19, 38.91], [-4.2, 4.57, 38.91], [1.33, 4.67, 38.91], [-3.54, 5.84, 36.72], [-4.88, 3.42, 36.76], [2.0, 5.84, 36.74], [-5.62, 4.62, 34.58], [-4.2, 7.14, 34.54], [-7.06, 2.14, 34.53], [-5.63, 2.2, 32.27], [-4.01, 4.99, 32.51], [1.18, 4.54, 32.6], [-3.54, 0.99, 43.17], [-0.72, 5.76, 43.24], [-6.35, 1.06, 43.24], [-1.44, 7.05, 41.07], [-4.2, 2.25, 41.08], [-2.88, 4.57, 41.08], [-1.44, 4.62, 38.91], [-0.0, 7.0, 38.91], [-2.87, 7.1, 38.91], [-3.54, 0.98, 36.72], [-0.67, 5.85, 36.77], [-6.42, 0.99, 36.75], [-1.44, 7.05, 34.61], [-4.28, 2.28, 34.57], [-2.81, 4.53, 34.59], [-1.38, 4.65, 32.34], [-0.05, 6.97, 32.36], [-2.82, 7.15, 32.34]], "relaxed_positions_A": [[-2.09, 6.06, 7.16], [-4.19, 4.82, 8.53], [-2.1, 1.15, 8.55], [0.01, 0.04, 10.08], [-2.1, 3.71, 10.6], [-2.1, 6.01, 12.15], [-4.2, 2.41, 12.06], [-2.1, 1.21, 13.83], [0.0, 4.85, 13.83], [-4.2, 7.28, 15.55], [-2.1, 3.64, 15.55], [-4.2, 2.43, 17.26], [-2.1, 6.07, 17.26], [-2.1, 1.21, 18.98], [0.0, 4.85, 18.98], [-2.1, 3.64, 20.69], [4.2, 7.28, 20.69], [-4.2, 2.43, 22.41], [-2.1, 6.07, 22.41], [-4.2, 4.85, 24.13], [-2.1, 1.21, 24.13], [-2.11, 3.61, 25.78], [4.14, 7.28, 25.78], [-1.81, 6.25, 27.79], [-4.33, 2.46, 27.39], [-4.21, 4.91, 28.68], [-1.81, 0.85, 29.64], [-3.24, 3.31, 30.82], [2.12, 6.06, 7.16], [0.01, 4.82, 8.53], [-6.3, 1.15, 8.55], [-4.2, 0.04, 10.08], [2.11, 3.71, 10.6], [2.1, 6.01, 12.15], [0.0, 2.41, 12.06], [-6.31, 1.21, 13.83], [-4.2, 4.85, 13.83], [0.0, 7.28, 15.55], [-6.31, 3.64, 15.55], [0.0, 2.43, 17.26], [2.1, 6.07, 17.26], [-6.31, 1.21, 18.98], [-4.2, 4.85, 18.98], [2.1, 3.64, 20.69], [0.0, 7.28, 20.69], [0.0, 2.43, 22.41], [2.1, 6.07, 22.41], [0.0, 4.85, 24.13], [-6.31, 1.21, 24.13], [-6.33, 3.56, 25.81], [-0.04, 7.24, 25.75], [2.14, 6.32, 27.43], [0.0, 2.38, 28.14], [-0.23, 4.79, 29.56], [-6.14, 1.33, 29.45], [2.69, 4.65, 30.79], [0.67, 3.4, 43.22], [-0.72, 0.89, 43.29], [-2.14, 3.47, 43.29], [-1.43, 2.18, 41.12], [0.01, 4.66, 41.13], [1.34, 6.98, 41.13], [2.77, 7.03, 38.96], [0.01, 2.13, 38.96], [-2.87, 2.23, 38.96], [0.67, 3.39, 36.77], [-0.65, 0.96, 36.77], [-2.22, 3.38, 36.79], [-1.44, 2.17, 34.62], [-0.08, 4.67, 34.66], [1.33, 6.94, 34.56], [2.77, 7.01, 32.4], [0.0, 2.19, 32.4], [-3.0, 1.75, 32.56], [-3.53, 5.83, 43.22], [-4.92, 3.32, 43.29], [2.06, 5.9, 43.29], [-5.63, 4.61, 41.12], [-4.2, 7.09, 41.13], [-7.07, 2.12, 41.13], [-5.63, 2.18, 38.96], [-4.2, 4.56, 38.96], [1.34, 4.66, 38.96], [-3.52, 5.82, 36.76], [-4.86, 3.41, 36.79], [2.0, 5.82, 36.77], [-5.61, 4.62, 34.59], [-4.19, 7.13, 34.56], [-7.06, 2.13, 34.55], [-5.63, 2.17, 32.3], [-3.98, 5.01, 32.49], [1.19, 4.58, 32.59], [-3.53, 0.97, 43.22], [-0.72, 5.75, 43.29], [-6.34, 1.05, 43.29], [-1.43, 7.03, 41.12], [-4.2, 2.23, 41.13], [-2.87, 4.55, 41.13], [-1.43, 4.61, 38.96], [0.01, 6.98, 38.96], [-2.87, 7.09, 38.96], [-3.55, 0.97, 36.76], [-0.65, 5.83, 36.8], [-6.43, 0.97, 36.78], [-1.43, 7.04, 34.65], [-4.26, 2.28, 34.58], [-2.82, 4.5, 34.59], [-1.37, 4.64, 32.36], [-0.08, 6.95, 32.38], [-2.81, 7.15, 32.38]], "largest_force_eV_per_A": 0.068}, "notes_on_the_results": {"warnings": ["GeTe's bare levels, and so the dipole, are those of its partly filled plane, and may be far from a real surface's. So may the line-up, where the crystals hardly bond.", "The Fermi level has reached r²SCAN's own valence band, whose carriers hold it back, so the barriers are less sure. The edges are read just behind the relaxed atoms.", "A negative barrier's size isn't reliable, since the edges were corrected after the charge had settled, and the k-mesh misses the band's extremum. It means that there is little or no barrier, and that the other is about the gap.", "The joined cell has rearranged, moving an atom of Ge in GeTe by 1.2 Å, and another search could end elsewhere."]}, "run_times": ["structure search with the learned potential PET-MAD and D3 (110 atoms): 166 s on 16 vCPUs (AMD EPYC).", "r²SCAN+rVV10 potentials and edges of a bulk crystal in our DFT code (2 atoms): 3 s on 16 vCPUs (AMD EPYC).", "HSE06 band edges of a bulk crystal in our DFT code (2 atoms): 5 s on 16 vCPUs (AMD EPYC).", "r²SCAN+rVV10 relaxation of a slab in our DFT code, 3 runs (54 to 110 atoms): 71 to 273 s each on 16 vCPUs (Intel Xeon).", "r²SCAN+rVV10 single point of a slab in our DFT code (110 atoms): 238 s on 60 vCPUs (AMD EPYC).", "r²SCAN+rVV10 single point of a slab in our DFT code, 2 runs (54 to 56 atoms): 71 to 171 s each on 16 vCPUs (Intel Xeon)."]}